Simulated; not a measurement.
{"formula": "Pa2N3F", "space_group": "C2/m", "property": "Bader charges", "method": {"name": "r²SCAN, with Bader's analysis of the density", "program": "our DFT code", "known_error": "In our tests on over 100 crystals, our DFT code's and VASP's mean charges of an element differed by 0.01 e in the median, and by about 0.3 e at most, in perchlorates, where our DFT code's match a calculation with all the electrons."}, "notes": ["A Bader charge is not an oxidation state: in a salt it's usually smaller, and in an alloy it also counts how the atoms share the space.", "Our own script averages the atoms' charges, and gives any maximum of the density on a bond between two like atoms of a non-metal or metalloid to those atoms.", "The values leave out spin–orbit coupling.", "The remaining notes are on the crystal's structure and ground state.", "Few compounds of Pa have been made, so a missing competing phase is likelier than usual.", "The gap in r²SCAN is typically 20 to 30% too narrow, by our tests."], "structure": {"cell": {"a": 12.871, "b": 3.852, "c": 6.7, "beta": 100.14}, "sites": [["Pa", "4i", 0.1276, 0, 0.3926], ["Pa", "4i", 0.3617, 0, 0.1385], ["N", "4i", 0.0662, 0, 0.6887], ["N", "4i", 0.1874, 0, 0.0765], ["N", "4i", 0.3152, 0, 0.4538], ["F", "4i", 0.4445, 0, 0.8249]], "relaxed_in": "r²SCAN", "starting_structure": "a guess, made by putting other elements into another crystal's structure, and relaxing or resizing it with learned potentials"}, "values": {"mean_charges_e": {"Pa": 2.7, "N": -1.53, "F": -0.8}, "mean_basin_volumes_Å3": {"Pa": 15.8, "N": 13.1, "F": 10.8}}, "ground_state": {"method": "r²SCAN", "program": "our DFT code", "energy_above_hull_meV_per_atom": 0, "magnetic_order": "none"}, "run_times": {"this_property": ["Our DFT code, r²SCAN single point with Bader charges (12 atoms, 240 k-points): 90 s on 4 vCPUs (Intel Xeon)."]}}